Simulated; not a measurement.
{"formula": "CoAlCr4S8", "space_group": "F-43m", "property": "orbital make-up of the electronic states", "method": {"name": "r²SCAN, with Löwdin's projections of the states", "program": "our DFT code", "known_error": "In our tests on 61 crystals, our DFT code and VASP agreed within 0.05 eV on a centre and 1 point on a share nine times in ten, but another choice of orbitals often changes a share by 10 to 60% of itself, and typically moves a centre by 0.1 eV, or by 0.3 for an early metal's d and 0.7 for a metal's p."}, "notes": ["Our DFT code projects the states on free atoms' orbitals, made orthogonal by Löwdin's method, and our own script averages over energy, so counts and shares are approximate.", "A shell's centre is the mean energy of the middle 80% of its filled states, over all its element's atoms, and its marks are the means around their 10% and 90% points. Its count includes its share of the bonds, so a formally empty shell has one too.", "Energies are from the valence-band top, and states are counted down to −12 eV, or −17 for Al 3p, Cr 3d and S 3p. A shell may have gaps between its marks, so its centre is a mean and needn't be a level. Weight in a distant band can pull a mark far out, and the centre too.", "The shares of the highest filled and the lowest empty state are means over any states that are degenerate with them. Those within 0.3 eV can differ, since a flatter band nearby can outweigh that state.", "The rest of the states lies in shells that aren't named, such as most elements' outer s, or in no orbital, as between the atoms. Most metals' empty p shells aren't projected on, so their neighbours' counts and shares take in part of that weight.", "The remaining notes are on the crystal's structure and ground state.", "r²SCAN's large moments can open a gap in a chalcogenide or pnictide of Fe, Co or Ni that is really a metal, as FeSe is, though a real gap may also be over twice as wide.", "r²SCAN can choose the wrong magnetic order, or give one to a crystal that really has none."], "caution": "The crystal's structure or ground state is in some doubt; see the notes after the results.", "structure": {"cell": {"a": 9.939}, "sites": [["Co", "4a", 0, 0, 0], ["Al", "4c", 0.25, 0.25, 0.25], ["Cr", "16e", 0.6282, 0.6282, 0.6282], ["S", "16e", 0.382, 0.382, 0.382], ["S", "16e", 0.8673, 0.8673, 0.8673]], "relaxed_in": "r²SCAN", "starting_structure": "a guess, made by putting other elements into another crystal's structure, and relaxing or resizing it with learned potentials"}, "values": {"filled_shells": {"Co 3d": {"electrons_per_atom": 7.6, "centre_eV": -1.9, "lower_mark_eV": -4.5, "upper_mark_eV": -0.4}, "Al 3p": {"electrons_per_atom": 1.6, "centre_eV": null, "lower_mark_eV": null, "upper_mark_eV": -3.2}, "Cr 3d": {"electrons_per_atom": 4.7, "centre_eV": -2.97, "lower_mark_eV": -6.2, "upper_mark_eV": -1.5}, "S 3p": {"electrons_per_atom": 4.7, "centre_eV": -4.15, "lower_mark_eV": -6.2, "upper_mark_eV": -2.0}}, "shares_within_0.3_eV_of_the_valence_band_top_percent": {"Co 3d": 56, "Cr 3d": 20, "S 3p": 15, "Al 3p": 1, "the rest": 8}, "shares_within_0.3_eV_of_the_conduction_band_bottom_percent": {"Cr 3d": 53, "S 3p": 19, "Co 3d": 11, "Al 3p": 4, "the rest": 13}, "shares_of_the_highest_filled_state_percent": {"Co 3d": 54, "S 3p": 18, "Cr 3d": 17, "the rest": 10}, "shares_of_the_lowest_empty_state_percent": {"Cr 3d": 50, "S 3p": 24, "Co 3d": 9, "Al 3p": 6, "the rest": 12}}, "ground_state": {"method": "r²SCAN", "program": "our DFT code", "energy_above_hull_meV_per_atom": 0, "magnetic_order": "antiferromagnetic"}, "notes_on_the_results": {"notes": ["Part of Al 3p lies far down, among the s bands, which pull its lower mark down to −14.3 eV, and can pull its centre too, which comes out at −8.26 eV, so neither is given as a value.", "The remaining notes are on the crystal's structure and ground state.", "In its magnetic order, a distortion strains the crystal by up to 0.5% and shifts atoms by up to 0.06 Å, which is averaged out in the structure that is given."]}, "run_times": {"this_property": ["Our DFT code, r²SCAN single point with density of states (28 atoms, 5×5×5 k-mesh, 10×10×10 k-mesh for the density of states, spin-polarised): 2.1 min on 16 vCPUs (AMD EPYC)."]}}